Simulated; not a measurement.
{"reaction": "CoCp(CO) + N2H4 → Co(NH2)2Cp(CO)", "what": "Oxidative addition in the gas: the metal inserts into the N–NH2 bond of N2H4.", "abbreviations": {"Cp": "cyclopentadienyl, C5H5"}, "about": "One reaction of two uncharged molecules in the gas. The first is a precursor for atomic layer or chemical vapour deposition, a fragment of one or the product of its earlier exchanges, and the other a co-reactant, etchant, by-product or radical that it may meet. Such reactions run where doses overlap, and are only analogues of those on a surface. The reaction was listed by rule, so the same pair may react faster in another way, and its molecules may never have been made. Each is taken as a monomer, though some, such as BH3 and many of Al's, dimerise. Formulas show which atoms are joined, and no multiple bonds.", "method": {"program": "PySCF 2.15.1, in Gaussian basis sets with density fitting. Elements beyond Kr have scalar-relativistic core potentials, and lighter ones no relativity.", "search": "The learned potential OrbMol-v2 searched each molecule's shapes, conformers and spins. It sought the path from random guesses with the bonds half made, and by drawing the free molecules together, and followed each saddle down on both sides. Isomers of one complex are taken to interconvert freely.", "structures": "The lowest few forms of each molecule and the lowest path's saddles were relaxed in ωB97X-D3(BJ), in def2-TZVP with def2-SVP on C and H. So were that path's intermediates, and the reactants' complex and the deepest one where the potential binds them by over 34 kJ/mol, in one whole spin. That functional also gave the harmonic vibrations (by finite differences), the dipoles, the Mayer bond orders and the Hirshfeld charges, whose free atoms are spherical, spin-restricted Hartree–Fock ones.", "energies": "Single points on those structures in def2-TZVPD, with no counterpoise correction. ωB97M-V is the main method, and each molecule has the spin that is lowest in it. Open shells are unrestricted, and so is a singlet saddle, pair's complex or molecule with a partly filled d shell, where ωB97X-D3(BJ) finds that lower. Those states were tested for stability only in that functional, from which the others start. The d⁰ molecules of Cr, Ru and Os were tested too, unless a doubt says otherwise, but are taken as open shells only where all four functionals prefer that by 8 kJ/mol or more, since exact exchange favours it. Other singlet molecules are restricted and untested. r²SCAN has no exact exchange, and usually puts barriers too low. Spin–orbit coupling is left out, but for the levels of free O, OH and halogen atoms, which are from separate first-order PBE0 runs in our DFT code.", "CCSD(T)": "On restricted Hartree–Fock orbitals with a frozen core, in def2-TZVPP, plus MP2's change on going to def2-QZVPP. It isn't extrapolated to a complete basis. Transition metals' outer s and p shells, and the d shells of Ga to Br and In to I, are correlated in these valence bases with no counterpoise correction, which overbinds their saddles and complexes (by up to 26 kJ/mol, or 39%, in a few tests in MP2).", "thermal_terms": "Ideal gases at 1 bar, of rigid rotors with unscaled harmonic vibrations, each in one conformer. The entropy of modes under about 100 cm⁻¹ is damped by Grimme's formula. All the methods share these terms."}, "known_errors": ["Against measurements on small molecules, ωB97M-V missed three of our five marks. Its reaction enthalpies are off by 7 kJ/mol on average (8%) in 27 cases with no transition metal, which passed, and by 20 (24%) in 14 with one, which missed. Its 16 rates of abstraction are off threefold on average, which passed. Its 12 other rates are off twentyfold, and their changes between like cases by 106%, which missed. The worst are its only two of transition metals: Ti(NMe2)4 with NH3 is ten million times too slow, for no known reason, and Fe(CO)4 with H2, which changes spin, 20,000 times too fast. Its 20 activation energies are off by 7 kJ/mol (42%), which missed. In that order CCSD(T), which lacks that Ti case, is off by 6%, 16%, elevenfold, eightfold and 21%. Four more cases have no calculated rate. Nearly all the rates are of silanes and germanes, and none is of Mo, W, Ru, Rh or Ir, nor of an exchange between centres, a silylation, an addition to an oxo or a transfer of O.", "In 47 random cases with a rate, most of them small, a separate search from other random starts gave one over ten times higher in 1 (2%), by 300,000 times, and over ten times lower in 2.", "DFT refines only the potential's lowest saddle for a stage, unless that fails. "], "molecules": {"CoCp(CO)": {"spin": "triplet", "charges_e": ["Co +0.15"], "dipole_D": 1.0, "symmetry_number": 1}, "N2H4": {"spin": "singlet", "reacting_bonds": ["N–N 1.42 Å, order 1.08"], "charges_e": ["N -0.23"], "dipole_D": 2.04, "symmetry_number": 2}, "Co(NH2)2Cp(CO)": {"spin": "singlet", "reacting_bonds": ["Co–N 1.92 Å, order 0.97", "Co–N 1.91 Å, order 0.99"], "charges_e": ["Co +0.16"], "dipole_D": 3.21, "symmetry_number": 1}}, "the_parted_bond_in_the_product": "N–N 2.62 Å, order 0.00", "reaction_enthalpy_at_298_K_kJ_mol": {"ωB97M-V": -32.0, "PW6B95-D3(BJ)": -25.6, "PBE0-D3(BJ)": -20.5, "r²SCAN-D4": -92.4, "CCSD(T)": -99.8, "range": "79.3 kJ/mol, 147% of their mean size", "signs": "agree"}, "of_which_zero_point_kJ_mol": 1.5, "reaction_entropy_at_298_K_J_mol_K": -179.5, "ωB97M-V_reaction_free_energy_at_1_bar_kJ_mol": {"100 °C": 35.0, "200 °C": 52.5, "300 °C": 69.6, "400 °C": 86.4}, "paths": [{"whole_spin": "singlet", "tries": 296, "path": "The lowest found, which DFT didn't confirm whole, so it has no rate. A lower one may exist.", "stages": [{"no_saddle_in_DFT": "The potential has one between the reactants' complex and the product. DFT converged one from it, but its descents didn't reach those minima.", "electronic_energy_of_the_potentials_saddle_over_the_free_reactants_kJ_mol": {"ωB97M-V": 137.2, "PW6B95-D3(BJ)": 129.8, "PBE0-D3(BJ)": 132.9, "r²SCAN-D4": 75.2, "range": "62.0 kJ/mol, 52% of their mean size", "signs": "agree"}}]}, {"whole_spin": "triplet", "tries": 432, "path": "None was found, which doesn't show that the reaction is slow.", "lowest_complexes_found": [{"what": "the reactants' complex", "enthalpy_over_the_free_reactants_at_298_K_kJ_mol": {"ωB97M-V": -60.7, "PW6B95-D3(BJ)": -55.7, "PBE0-D3(BJ)": -59.0, "r²SCAN-D4": -61.5, "range": "5.8 kJ/mol, 10% of their mean size", "signs": "agree"}, "entropy_at_298_K_J_mol_K": -143.7, "parting": ["N–N 1.43 Å, order 1.09"], "forming": ["Co–N 3.11 Å, order 0.00", "Co–N 2.19 Å, order 0.33"], "charge_on_the_first_reactants_atoms_e": -0.19, "spin_on_them": 1.95}]}], "doubts": ["Some of these results are doubtful; see the notes after them."], "notes_on_the_results": {"doubts": ["CCSD(T) is unsure for Co(NH2)2Cp(CO), whose T1 diagnostic is 0.047."]}, "run_times": ["search over shapes, conformers and spins, with the learned potential OrbMol-v2, 3 runs (6 to 19 atoms): 16 to 136 s each on 4 vCPUs (AMD EPYC, Intel Xeon).", "ωB97X-D3(BJ) relaxations and vibrations, and single points in four functionals, in PySCF (13 atoms): 1,400 s on 8 vCPUs (AMD EPYC).", "ωB97X-D3(BJ) relaxations and vibrations, and single points in four functionals, in PySCF (6 atoms): 35 s on 4 vCPUs (AMD EPYC).", "ωB97X-D3(BJ) relaxations and vibrations, and single points in four functionals, in PySCF (19 atoms): 7,585 s on 16 vCPUs (AMD EPYC).", "search for a reaction's path, with the learned potential OrbMol-v2, 6 runs (19 atoms): 447 to 1,551 s each on 16 vCPUs (AMD EPYC, Intel Xeon).", "ωB97X-D3(BJ) saddle search and vibrations, and single points in four functionals, in PySCF (19 atoms): 16,499 s on 8 vCPUs (AMD EPYC).", "ωB97X-D3(BJ) relaxation of a complex, its vibrations, and single points in four functionals, in PySCF (19 atoms): 3,100 s on 8 vCPUs (AMD EPYC).", "CCSD(T) in a triple-zeta basis, and MP2 in that and a quadruple-zeta one, in PySCF, 2 runs (13 to 19 atoms): 7,263 to 19,295 s each on 32 vCPUs (AMD EPYC, Intel Xeon).", "CCSD(T) in a triple-zeta basis, and MP2 in that and a quadruple-zeta one, in PySCF (6 atoms): 22 s on 4 vCPUs (AMD EPYC)."]}